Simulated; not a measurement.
{"material": "P-3m1 CaO₂H₂(0001) on Imma Zn₂SnO₄(101) [spinel (111)]", "family": "junctions of semiconductors and insulators", "design": {"substrate": "Zn2SnO4", "film": "CaO2H2", "fit": 1}, "method": "One abrupt interface between two stoichiometric slabs in vacuum, at 0 K, with the film strained to the substrate. Indices are on the axes of each space group's standard setting. Each crystal was relaxed beforehand in r²SCAN+rVV10 in VASP. The learned potential PET-MAD ranked its faces and endings, and with D3 chose the arrangement, and but for magnetic metals and some other magnets set the film's thinning and inner displacements and each slab's far face, which DFT holds as they are. r²SCAN+rVV10 in our DFT code (PAW, 480 eV, dipole correction) relaxed up to 6 Å on each side of the interface, and the same atoms of each slab alone, for up to three pairs of endings. The values are those of the pair with the highest work of separation less the cost of its two cuts, which is the potential's less what the bare slabs gain in DFT. Band edges are those of the unstrained bulk crystals in HSE06, plus any spin–orbit shift from r²SCAN in VASP, lined up by the atoms' potentials in each slab's middle, and followed to the interface along any field there.", "check_against_measurements": {"summary": "The valence offsets were compared with published measurements on 103 pairs, whatever face was measured, and the conduction offsets on 40, many of them derived from measured gaps. They were 0.91 and 0.93 eV off (root mean square). Half of the valence offsets were within 0.38 eV, but 19 missed by over 1 eV, and the worst by 3.9 eV. Sorted afterwards, those with a face that is said to be made neutral by a partly filled plane, or with a warning of a field, did no better than predicting no change, and those with a gap of over 6 eV were about 1.2 eV off. The work and the dipole are unchecked. About a fifth of the library was added after this comparison: most of its magnets, ordered alloys and semimetals, every crystal of over 24 atoms, and those with Pr, Nd or a noble gas.", "properties": {"valence offset": {"bar": "missed, with a mean error in a change of 0.92 eV, against a bar of 0.35 and 1.76 for predicting no change", "least_change_taken_as_resolved": "0.95 eV"}, "conduction offset": {"bar": "missed, with a mean error in a change of 0.70 eV, against a bar of 0.35 and 1.42 for predicting no change", "least_change_taken_as_resolved": "0.95 eV"}}}, "known_limit": "Our DFT code often warns that a k-mesh, which is shifted off Γ, lacks the crystal's symmetry. For 107 bulk crystals with that warning, the HSE06 gaps were within 0.1 eV of VASP's. Its effect on the slabs is untested.", "warnings": ["Zn₂SnO₄ is a small ordered cell, which stands for a crystal whose mixed atoms are usually disordered. Its gap and band edges may differ from a random one's by a few tenths of an eV.", "Nothing tests how far the two crystals would react in time, or whether this interface could be grown. Other faces, endings or oxygen contents can give very different values."], "caution": "Some of these results are doubtful; see the notes after them.", "substrate": {"formula": "Zn2SnO4", "space_group": "Imma", "lattice_lengths_A": [5.984, 6.236, 8.66], "face": "(101)", "cells_in_the_ending": 2, "outer_planes_before_relaxing": "Zn, Zn₂ at 0.7 Å, O₈ at 1.3 Å, Zn₂Sn₄ at 2.5 Å", "on_the_relaxed_bare_face": "each element's outermost atom lies at a depth of 0.0 Å for Zn, 0.3 Å for O and 1.5 Å for Sn", "hse06_gap_eV": 2.82, "r2scan_rvv10_gap_without_spin_orbit_coupling_eV": 1.53, "spin_orbit_coupling_included": true, "bare_ionisation_energy_eV": 7.33, "bare_electron_affinity_eV": 4.52}, "film": {"formula": "CaO2H2", "space_group": "P-3m1", "lattice_lengths_A": [3.573, 3.573, 4.729], "face": "(0001)", "cells_in_the_ending": 1, "outer_planes_before_relaxing": "H, O at 1.0 Å, Ca at 2.1 Å", "on_the_relaxed_bare_face": "each element's outermost atom lies at a depth of 0.0 Å for H, 1.0 Å for O and 2.1 Å for Ca", "note": "The lattice lengths are the unstrained crystal's, and the bare levels the strained film's.", "hse06_gap_eV": 6.14, "r2scan_rvv10_gap_without_spin_orbit_coupling_eV": 4.93, "spin_orbit_coupling_included": false, "bare_ionisation_energy_eV": 5.87, "bare_electron_affinity_eV": -0.27}, "fit": "6 cells of CaO₂H₂(0001) on 2 of Zn₂SnO₄(101), with [1-100] along [1-1-1], in 65.6 Å² and 260 atoms; the film is strained by +0.8% and −1.8% in the plane and +0.5% along its normal", "values": {"valence_offset_eV": -1.54, "conduction_offset_eV": 1.79, "work_of_separation_J_per_m2": 1.0, "shortest_distance_across_A": 1.68, "interface_dipole_eV": -3.01, "alignment": "straddling (type I), with the lower conduction edge in Zn₂SnO₄ and the higher valence edge in Zn₂SnO₄"}, "standard_errors": {}, "definitions": {"valence_offset_eV": "The film's valence edge less the substrate's.", "conduction_offset_eV": "The film's conduction edge less the substrate's.", "work_of_separation_J_per_m2": "The energy to part the interface into two relaxed slabs, with the film still strained.", "shortest_distance_across_A": "The shortest distance between an atom of the substrate and one of the film.", "interface_dipole_eV": "How far joining raises the film's levels against the substrate's, from where a common vacuum level puts them."}, "search": ["the learned potential PET-MAD, with D3's dispersion, relaxed 32 placings, and has a work of separation of 1.02 J/m² for this one", "Zn₂SnO₄(101) is made neutral by a partly filled outer plane, and ends, before relaxing and in 2 cells of its face, in Zn, Zn₂ at 0.7 Å, O₈ at 1.3 Å, Zn₂Sn₄ at 2.5 Å", "CaO₂H₂ ends, before relaxing and in one cell of its face, in H, O at 1.0 Å, Ca at 2.1 Å", "Zn₂SnO₄'s indices are on its ordered cell's axes, and its (101) is the (111) face of its parent spinel"], "other_endings": [], "bonding": "shortest distance across 1.68 Å (H–O, the film's atom first); contacts within 1.17 times their covalent radii and 0.7 Å of both atoms' shortest: O–Zn 3.0 per nm² at 2.01–2.04 Å", "structure": {"cell_A": [[-2.939, 5.365, 0.0], [-9.296, -5.365, 0.0], [0.0, 0.0, 57.6]], "symbols": "Zn Zn Zn O O O O O O O O Zn Sn Sn Zn Sn Sn O O O O O O O O Zn Zn Zn Zn Zn Zn O O O O O O O O Zn Sn Sn Zn Sn Sn O O O O O O O O Zn Zn Zn Zn Zn Zn O O O O O O O O Zn Sn Sn Zn Sn Sn O O O O O O O O Zn Zn Zn Zn Zn Zn O O O O O O O O Zn Sn Sn Zn Sn Sn O O O O O O O O Zn Zn Zn Zn Zn Zn O O O O O O O O Zn Sn Sn Zn Sn Sn O O O O O O O O Zn Zn Zn H O Ca O H H O Ca O H H O Ca O H H O Ca O H H O Ca O H H O Ca O H H O Ca O H H O Ca O H H O Ca O H H O Ca O H H O Ca O H H O Ca O H H O Ca O H H O Ca O H H O Ca O H H O Ca O H H O Ca O H H O Ca O H H O Ca O H H O Ca O H H O Ca O H H O Ca O H H O Ca O H H O Ca O H", "substrate_atoms": 140, "positions_from_the_learned_potential_A": [[-8.64, -0.34, 7.25], [-8.95, -3.84, 8.09], [-5.72, 1.66, 8.07], [-1.22, 0.62, 8.31], [-8.89, -1.94, 8.17], [-7.39, 0.72, 8.14], [-5.74, 3.48, 8.26], [-10.18, 0.59, 8.15], [-4.17, 0.65, 8.27], [-2.55, 3.33, 8.35], [-5.85, -1.99, 8.41], [-7.27, -1.12, 9.59], [-8.78, 1.63, 9.43], [-10.42, -1.15, 9.44], [-4.16, 4.21, 9.23], [-2.67, 1.54, 9.35], [-4.25, -1.08, 9.35], [-8.86, -0.19, 10.48], [-2.79, -0.18, 10.55], [-10.46, -2.86, 10.59], [-7.3, 2.49, 10.58], [-7.28, -2.9, 10.61], [-11.84, -0.32, 10.6], [-4.04, 2.52, 10.57], [-5.73, -0.32, 10.62], [-8.88, -3.86, 11.23], [-5.61, 1.56, 11.2], [-5.78, -1.98, 11.88], [-2.7, 3.38, 11.85], [-8.97, -0.12, 12.57], [-2.85, -0.12, 12.57], [-10.57, -1.11, 13.18], [-8.87, 1.76, 13.18], [-4.45, -1.11, 13.18], [-2.76, 1.76, 13.18], [-7.32, -1.1, 13.19], [-4.14, 4.26, 13.19], [-8.91, -3.78, 13.19], [-5.74, 1.59, 13.19], [-7.31, 2.52, 14.34], [-5.84, -0.16, 14.34], [-7.43, -2.85, 14.34], [-10.49, -2.85, 14.34], [-11.96, -0.16, 14.34], [-4.25, 2.52, 14.34], [-5.95, -1.91, 15.49], [-2.77, 3.45, 15.49], [-10.48, 0.78, 15.49], [-4.37, 0.78, 15.49], [-7.23, 0.78, 15.5], [-8.93, -2.08, 15.5], [-1.11, 0.78, 15.5], [-5.75, 3.28, 15.5], [-8.84, -0.2, 16.11], [-2.72, -0.2, 16.11], [-5.85, 1.65, 16.8], [-9.03, -3.71, 16.8], [-6.04, -1.86, 17.5], [-2.86, 3.51, 17.5], [-7.64, -2.84, 18.1], [-5.95, 0.02, 18.1], [-4.47, 2.52, 18.1], [-12.06, 0.02, 18.1], [-7.33, 2.53, 18.11], [-10.51, -2.84, 18.11], [-8.93, -0.15, 18.12], [-2.81, -0.15, 18.12], [-4.38, 0.79, 19.26], [-5.85, 3.47, 19.26], [-7.44, 0.79, 19.26], [-10.5, 0.79, 19.26], [-9.03, -1.9, 19.26], [-1.33, 0.79, 19.26], [-5.96, 1.72, 20.41], [-9.14, -3.65, 20.41], [-7.56, -0.96, 20.42], [-4.38, 4.41, 20.42], [-4.3, -0.95, 20.42], [-8.94, 1.55, 20.42], [-10.42, -0.95, 20.42], [-2.82, 1.55, 20.42], [-5.91, -1.94, 21.03], [-2.73, 3.43, 21.03], [-2.92, -0.08, 21.72], [-9.04, -0.08, 21.72], [-6.05, 1.77, 22.42], [-9.23, -3.59, 22.42], [-7.66, 0.79, 23.03], [-3.02, -1.71, 23.03], [-1.54, 0.79, 23.03], [-9.14, -1.71, 23.03], [-4.4, 0.8, 23.03], [-10.52, 0.8, 23.03], [-6.0, -1.88, 23.04], [-2.82, 3.48, 23.04], [-4.4, 4.42, 24.19], [-2.93, 1.73, 24.19], [-4.52, -0.95, 24.19], [-7.58, -0.95, 24.19], [-9.04, 1.73, 24.19], [-10.63, -0.95, 24.19], [-3.03, -0.02, 25.33], [-9.15, -0.02, 25.33], [-7.57, 2.67, 25.34], [-10.75, -2.69, 25.34], [-4.32, 2.68, 25.34], [-6.01, -0.18, 25.34], [-7.49, -2.69, 25.34], [-12.13, -0.18, 25.34], [-5.91, 1.69, 25.93], [-9.1, -3.68, 26.0], [-2.89, 3.55, 26.68], [-6.18, -1.78, 26.63], [-3.08, 0.04, 27.31], [-9.27, 0.02, 27.33], [-4.71, -0.91, 27.89], [-2.99, 1.89, 27.95], [-10.84, -0.95, 27.99], [-6.25, -3.46, 27.9], [-4.41, 4.42, 27.96], [-7.59, -0.91, 27.97], [-5.98, 1.72, 27.95], [-9.19, -3.61, 28.0], [-10.73, -2.67, 29.28], [-9.29, -5.36, 29.17], [-4.48, 2.66, 29.09], [-7.58, 2.66, 28.84], [-6.08, -0.02, 29.13], [-7.71, -2.69, 29.15], [-3.06, 3.59, 30.22], [-6.15, -1.78, 30.17], [-4.62, 0.92, 30.28], [-7.77, -4.43, 30.26], [-1.37, 0.94, 30.32], [-6.05, 3.46, 30.16], [-7.47, 1.0, 30.25], [-9.15, -1.87, 30.3], [-2.96, -0.01, 30.49], [-9.07, 0.01, 30.51], [-6.8, 2.36, 31.51], [-3.43, 4.64, 50.35], [-3.44, 4.64, 49.39], [-10.69, -0.71, 48.25], [-8.72, -4.27, 47.09], [-8.72, -4.29, 46.13], [-3.44, 4.63, 45.55], [-3.45, 4.63, 44.59], [-10.7, -0.72, 43.43], [-8.73, -4.29, 42.27], [-8.74, -4.29, 41.31], [-3.44, 4.64, 40.8], [-3.45, 4.63, 39.83], [-10.7, -0.72, 38.68], [-8.73, -4.29, 37.52], [-8.6, -4.23, 36.57], [-3.47, 5.0, 35.99], [-3.49, 4.74, 35.06], [-10.75, -0.72, 33.86], [-8.6, -4.2, 32.83], [-8.47, -4.2, 31.86], [-6.53, 2.85, 50.35], [-6.54, 2.85, 49.39], [-4.49, 2.87, 48.25], [-2.52, -0.7, 47.09], [-2.52, -0.71, 46.13], [-6.54, 2.85, 45.55], [-6.55, 2.85, 44.59], [-4.5, 2.86, 43.43], [-2.54, -0.71, 42.27], [-2.54, -0.72, 41.31], [-6.54, 2.85, 40.8], [-6.55, 2.85, 39.83], [-4.5, 2.86, 38.68], [-2.54, -0.71, 37.52], [-2.47, -0.78, 36.57], [-6.75, 2.79, 35.98], [-6.64, 2.81, 35.03], [-4.49, 2.88, 34.14], [-2.54, -0.77, 32.67], [-4.79, 4.25, 32.07], [-3.51, 1.06, 50.35], [-3.52, 1.06, 49.39], [-1.47, 1.08, 48.25], [-2.44, 2.88, 47.09], [-2.44, 2.87, 46.13], [-3.52, 1.06, 45.55], [-3.53, 1.06, 44.59], [-1.48, 1.07, 43.43], [-2.46, 2.87, 42.27], [-2.46, 2.86, 41.31], [-3.52, 1.06, 40.8], [-3.53, 1.06, 39.83], [-1.48, 1.07, 38.68], [-2.46, 2.87, 37.52], [-2.54, 3.01, 36.57], [-3.27, 0.95, 35.94], [-3.47, 1.02, 35.0], [-1.45, 1.15, 33.58], [-2.63, 2.96, 32.82], [-2.72, 3.13, 31.85], [-9.62, 1.06, 50.35], [-9.64, 1.06, 49.39], [-7.59, 1.08, 48.25], [-5.62, -2.49, 47.09], [-5.62, -2.5, 46.13], [-9.64, 1.06, 45.55], [-9.65, 1.06, 44.59], [-7.6, 1.07, 43.43], [-5.63, -2.5, 42.27], [-5.64, -2.51, 41.31], [-9.64, 1.06, 40.8], [-9.65, 1.06, 39.83], [-7.6, 1.07, 38.68], [-5.63, -2.5, 37.52], [-5.73, -2.5, 36.56], [-9.49, 0.92, 36.04], [-9.62, 1.03, 35.1], [-7.66, 0.95, 33.89], [-5.46, -2.49, 32.62], [-5.91, -2.2, 31.78], [-6.61, -0.73, 50.35], [-6.62, -0.73, 49.39], [-4.57, -0.71, 48.25], [-5.54, 1.09, 47.09], [-5.54, 1.08, 46.13], [-6.62, -0.73, 45.55], [-6.63, -0.73, 44.59], [-4.58, -0.72, 43.43], [-5.55, 1.08, 42.27], [-5.56, 1.07, 41.31], [-6.62, -0.72, 40.8], [-6.63, -0.73, 39.83], [-4.58, -0.72, 38.68], [-5.55, 1.08, 37.52], [-5.45, 1.09, 36.57], [-6.57, -0.63, 35.99], [-6.56, -0.73, 35.03], [-4.54, -0.69, 33.89], [-5.61, 1.25, 32.73], [-5.13, 1.04, 31.89], [-9.7, -2.52, 50.35], [-9.72, -2.52, 49.39], [-7.67, -2.5, 48.25], [-8.64, -0.7, 47.09], [-8.64, -0.71, 46.13], [-9.72, -2.52, 45.55], [-9.73, -2.52, 44.59], [-7.68, -2.51, 43.43], [-8.65, -0.71, 42.27], [-8.66, -0.72, 41.31], [-9.72, -2.51, 40.8], [-9.73, -2.52, 39.83], [-7.68, -2.51, 38.68], [-8.65, -0.71, 37.52], [-8.74, -0.91, 36.58], [-9.91, -2.69, 35.96], [-9.74, -2.51, 35.04], [-7.66, -2.53, 34.02], [-8.67, -0.8, 32.73], [-8.78, -1.46, 32.01]], "relaxed_positions_A": [[-8.64, -0.34, 7.25], [-8.95, -3.84, 8.09], [-5.72, 1.66, 8.07], [-1.22, 0.62, 8.31], [-8.89, -1.94, 8.17], [-7.39, 0.72, 8.14], [-5.74, 3.48, 8.26], [-10.18, 0.59, 8.15], [-4.17, 0.65, 8.27], [-2.55, 3.33, 8.35], [-5.85, -1.99, 8.41], [-7.27, -1.12, 9.59], [-8.78, 1.63, 9.43], [-10.42, -1.15, 9.44], [-4.16, 4.21, 9.23], [-2.67, 1.54, 9.35], [-4.25, -1.08, 9.35], [-8.86, -0.19, 10.48], [-2.79, -0.18, 10.55], [-10.46, -2.86, 10.59], [-7.3, 2.49, 10.58], [-7.28, -2.9, 10.61], [-11.84, -0.32, 10.6], [-4.04, 2.52, 10.57], [-5.73, -0.32, 10.62], [-8.88, -3.86, 11.23], [-5.61, 1.56, 11.2], [-5.78, -1.98, 11.88], [-2.7, 3.38, 11.85], [-8.97, -0.12, 12.57], [-2.85, -0.12, 12.57], [-10.57, -1.11, 13.18], [-8.87, 1.76, 13.18], [-4.45, -1.11, 13.18], [-2.76, 1.76, 13.18], [-7.32, -1.1, 13.19], [-4.14, 4.26, 13.19], [-8.91, -3.78, 13.19], [-5.74, 1.59, 13.19], [-7.31, 2.52, 14.34], [-5.84, -0.16, 14.34], [-7.43, -2.85, 14.34], [-10.49, -2.85, 14.34], [-11.96, -0.16, 14.34], [-4.25, 2.52, 14.34], [-5.95, -1.91, 15.49], [-2.77, 3.45, 15.49], [-10.48, 0.78, 15.49], [-4.37, 0.78, 15.49], [-7.23, 0.78, 15.5], [-8.93, -2.08, 15.5], [-1.11, 0.78, 15.5], [-5.75, 3.28, 15.5], [-8.84, -0.2, 16.11], [-2.72, -0.2, 16.11], [-5.85, 1.65, 16.8], [-9.03, -3.71, 16.8], [-6.04, -1.86, 17.5], [-2.86, 3.51, 17.5], [-7.64, -2.84, 18.1], [-5.95, 0.02, 18.1], [-4.47, 2.52, 18.1], [-12.06, 0.02, 18.1], [-7.33, 2.53, 18.11], [-10.51, -2.84, 18.11], [-8.93, -0.15, 18.12], [-2.81, -0.15, 18.12], [-4.38, 0.79, 19.26], [-5.85, 3.47, 19.26], [-7.44, 0.79, 19.26], [-10.5, 0.79, 19.26], [-9.03, -1.9, 19.26], [-1.33, 0.79, 19.26], [-5.96, 1.72, 20.41], [-9.14, -3.65, 20.41], [-7.56, -0.96, 20.42], [-4.38, 4.41, 20.42], [-4.3, -0.95, 20.42], [-8.94, 1.55, 20.42], [-10.42, -0.95, 20.42], [-2.82, 1.55, 20.42], [-5.91, -1.94, 21.03], [-2.73, 3.43, 21.03], [-2.92, -0.08, 21.72], [-9.04, -0.08, 21.72], [-6.05, 1.77, 22.42], [-9.23, -3.59, 22.42], [-7.66, 0.79, 23.03], [-3.02, -1.71, 23.03], [-1.54, 0.79, 23.03], [-9.14, -1.71, 23.03], [-4.4, 0.8, 23.03], [-10.52, 0.8, 23.03], [-6.0, -1.88, 23.04], [-2.82, 3.48, 23.04], [-4.4, 4.42, 24.19], [-2.93, 1.73, 24.19], [-4.52, -0.95, 24.19], [-7.58, -0.95, 24.19], [-9.04, 1.73, 24.19], [-10.63, -0.95, 24.19], [-3.03, -0.02, 25.33], [-9.15, -0.02, 25.33], [-7.57, 2.67, 25.34], [-10.75, -2.69, 25.34], [-4.32, 2.68, 25.34], [-6.01, -0.18, 25.34], [-7.49, -2.69, 25.34], [-12.13, -0.18, 25.34], [-5.91, 1.7, 25.93], [-9.1, -3.67, 26.0], [-2.89, 3.55, 26.68], [-6.18, -1.78, 26.63], [-3.08, 0.04, 27.3], [-9.27, 0.02, 27.32], [-4.72, -0.91, 27.89], [-3.0, 1.89, 27.95], [-10.84, -0.94, 27.99], [-6.25, -3.46, 27.91], [-4.41, 4.42, 27.96], [-7.59, -0.91, 27.98], [-5.98, 1.72, 27.95], [-9.19, -3.61, 28.0], [-10.73, -2.67, 29.27], [-9.29, -5.35, 29.17], [-4.49, 2.66, 29.08], [-7.58, 2.66, 28.84], [-6.08, -0.02, 29.12], [-7.71, -2.68, 29.15], [-3.07, 3.6, 30.22], [-6.15, -1.78, 30.18], [-4.63, 0.93, 30.27], [-7.77, -4.43, 30.25], [-1.37, 0.94, 30.32], [-6.05, 3.46, 30.16], [-7.47, 1.0, 30.24], [-9.15, -1.87, 30.3], [-2.97, -0.01, 30.46], [-9.08, 0.01, 30.48], [-6.8, 2.35, 31.51], [-3.43, 4.63, 50.35], [-3.45, 4.63, 49.39], [-10.69, -0.72, 48.25], [-8.72, -4.28, 47.09], [-8.73, -4.3, 46.13], [-3.45, 4.63, 45.55], [-3.45, 4.63, 44.59], [-10.7, -0.73, 43.43], [-8.74, -4.29, 42.27], [-8.74, -4.3, 41.31], [-3.45, 4.63, 40.8], [-3.45, 4.63, 39.83], [-10.7, -0.73, 38.68], [-8.74, -4.29, 37.52], [-8.58, -4.23, 36.57], [-3.46, 5.02, 36.0], [-3.5, 4.74, 35.07], [-10.74, -0.72, 33.89], [-8.59, -4.22, 32.84], [-8.47, -4.22, 31.86], [-6.53, 2.84, 50.35], [-6.54, 2.84, 49.39], [-4.49, 2.86, 48.25], [-2.53, -0.7, 47.09], [-2.53, -0.72, 46.13], [-6.55, 2.84, 45.55], [-6.55, 2.84, 44.59], [-4.51, 2.85, 43.43], [-2.54, -0.72, 42.27], [-2.54, -0.73, 41.31], [-6.54, 2.84, 40.8], [-6.55, 2.84, 39.83], [-4.51, 2.85, 38.68], [-2.54, -0.72, 37.52], [-2.47, -0.79, 36.56], [-6.74, 2.8, 35.99], [-6.64, 2.81, 35.03], [-4.48, 2.88, 34.12], [-2.54, -0.77, 32.67], [-4.8, 4.26, 32.05], [-3.51, 1.05, 50.35], [-3.53, 1.05, 49.39], [-1.47, 1.07, 48.25], [-2.45, 2.87, 47.09], [-2.45, 2.86, 46.13], [-3.53, 1.05, 45.55], [-3.53, 1.05, 44.59], [-1.49, 1.06, 43.43], [-2.46, 2.86, 42.27], [-2.46, 2.85, 41.31], [-3.53, 1.06, 40.8], [-3.53, 1.05, 39.83], [-1.49, 1.06, 38.68], [-2.46, 2.86, 37.52], [-2.55, 3.02, 36.58], [-3.26, 0.95, 35.94], [-3.46, 1.02, 35.01], [-1.44, 1.15, 33.59], [-2.62, 2.96, 32.83], [-2.7, 3.13, 31.86], [-9.63, 1.05, 50.35], [-9.64, 1.05, 49.39], [-7.59, 1.07, 48.25], [-5.62, -2.49, 47.09], [-5.63, -2.51, 46.13], [-9.64, 1.05, 45.55], [-9.65, 1.05, 44.59], [-7.6, 1.06, 43.43], [-5.64, -2.51, 42.27], [-5.64, -2.51, 41.31], [-9.64, 1.06, 40.8], [-9.65, 1.05, 39.83], [-7.6, 1.06, 38.68], [-5.64, -2.51, 37.52], [-5.73, -2.5, 36.56], [-9.47, 0.92, 36.06], [-9.62, 1.03, 35.11], [-7.66, 0.95, 33.91], [-5.45, -2.5, 32.63], [-5.91, -2.2, 31.79], [-6.61, -0.74, 50.35], [-6.62, -0.74, 49.39], [-4.57, -0.72, 48.25], [-5.54, 1.08, 47.09], [-5.55, 1.07, 46.13], [-6.63, -0.74, 45.55], [-6.63, -0.74, 44.59], [-4.59, -0.73, 43.43], [-5.56, 1.07, 42.27], [-5.56, 1.06, 41.31], [-6.62, -0.73, 40.8], [-6.63, -0.74, 39.83], [-4.59, -0.73, 38.68], [-5.56, 1.07, 37.52], [-5.44, 1.09, 36.57], [-6.57, -0.64, 36.0], [-6.56, -0.73, 35.04], [-4.53, -0.69, 33.9], [-5.61, 1.24, 32.74], [-5.13, 1.02, 31.89], [-9.71, -2.53, 50.35], [-9.72, -2.52, 49.39], [-7.67, -2.51, 48.25], [-8.64, -0.7, 47.09], [-8.65, -0.72, 46.13], [-9.72, -2.53, 45.55], [-9.73, -2.53, 44.59], [-7.68, -2.52, 43.43], [-8.66, -0.72, 42.27], [-8.66, -0.73, 41.31], [-9.72, -2.52, 40.8], [-9.73, -2.53, 39.83], [-7.68, -2.52, 38.68], [-8.66, -0.72, 37.52], [-8.74, -0.93, 36.58], [-9.91, -2.71, 35.97], [-9.72, -2.52, 35.04], [-7.65, -2.54, 33.99], [-8.66, -0.79, 32.74], [-8.78, -1.44, 32.01]], "largest_force_eV_per_A": 0.035}, "notes_on_the_results": {"warnings": ["Zn₂SnO₄'s bare levels, and so the dipole, are those of its partly filled plane, and may be far from a real surface's. So may the line-up, where the crystals hardly bond.", "Alone, the slab of Zn₂SnO₄ has rearranged, moving an atom of Zn by 1.8 Å. Its bare levels are that slab's, and the work is measured against it."]}, "run_times": ["structure search with the learned potential PET-MAD and D3 (260 atoms): 698 s on 16 vCPUs (AMD EPYC).", "r²SCAN+rVV10 potentials and edges of a bulk crystal in our DFT code, 2 runs (5 to 14 atoms): 5 to 10 s each on 16 vCPUs (AMD EPYC).", "HSE06 band edges of a bulk crystal in our DFT code, 2 runs (5 to 14 atoms): 4 to 15 s each on 16 vCPUs (AMD EPYC).", "r²SCAN+rVV10 relaxation of a slab in our DFT code, 3 runs (120 to 260 atoms): 99 to 651 s each on 16 vCPUs (Intel Xeon).", "r²SCAN+rVV10 single point of a slab in our DFT code, 3 runs (120 to 260 atoms): 46 to 434 s each on 16 vCPUs (Intel Xeon)."]}